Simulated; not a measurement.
{"formula": "Ca7H12I2", "space_group": "P-6", "property": "orbital make-up of the electronic states", "method": {"name": "r²SCAN, with Löwdin's projections of the states", "program": "our DFT code", "known_error": "In our tests on 61 crystals, our DFT code and VASP agreed within 0.05 eV on a centre and 1 point on a share nine times in ten, but another choice of orbitals often changes a share by 10 to 60% of itself, and typically moves a centre by 0.1 eV, or by 0.3 for an early metal's d and 0.7 for a metal's p."}, "notes": ["Our DFT code projects the states on free atoms' orbitals, made orthogonal by Löwdin's method, and our own script averages over energy, so counts and shares are approximate.", "A shell's centre is the mean energy of the middle 80% of its filled states, over all its element's atoms, and its marks are the means around their 10% and 90% points. Its count includes its share of the bonds, so a formally empty shell has one too.", "Energies are from the valence-band top, and states are counted down to −12 eV, or −17 for I 5p. A shell may have gaps between its marks, so its centre is a mean and needn't be a level. Weight in a distant band can pull a mark far out, and the centre too.", "The shares of the highest filled and the lowest empty state are means over any states that are degenerate with them. Those within 0.3 eV can differ, since a flatter band nearby can outweigh that state.", "The rest of the states lies in shells that aren't named, such as most elements' outer s, or in no orbital, as between the atoms. Most metals' empty p shells aren't projected on, so their neighbours' counts and shares take in part of that weight.", "The empty d shell of Ca is projected on for the shares, and not for the counts.", "The d shell of Ca is wide enough to take in part of the neighbours' states, so its weight in the filled states can be too high.", "These states are calculated without spin–orbit coupling, which would split I 5p.", "The remaining notes are on the crystal's structure and ground state.", "The gap in r²SCAN is typically 20 to 30% too narrow, by our tests."], "structure": {"cell": {"a": 9.623, "c": 3.83}, "sites": [["Ca", "1a", 0, 0, 0], ["Ca", "3j", 0.3982, 0.0837, 0], ["Ca", "3k", 0.0947, 0.7171, 0.5], ["H", "3j", 0.1206, 0.2682, 0], ["H", "3j", 0.4178, 0.3598, 0], ["H", "3k", 0.0481, 0.4347, 0.5], ["H", "3k", 0.2079, 0.1056, 0.5], ["I", "1c", "1/3", "2/3", 0], ["I", "1f", "2/3", "1/3", 0.5]], "relaxed_in": "r²SCAN", "starting_structure": "a guess, made by putting other elements into another crystal's structure, and relaxing or resizing it with learned potentials"}, "values": {"filled_shells": {"H 1s": {"electrons_per_atom": 1.6, "centre_eV": -1.56, "lower_mark_eV": -3.5, "upper_mark_eV": -0.5}, "I 5p": {"electrons_per_atom": 5.7, "centre_eV": -2.56, "lower_mark_eV": -4.1, "upper_mark_eV": -0.8}}, "shares_within_0.3_eV_of_the_valence_band_top_percent": {"H 1s": 56, "I 5p": 22, "Ca 3d": 20, "the rest": 2}, "shares_within_0.3_eV_of_the_conduction_band_bottom_percent": {"Ca 3d": 80, "H 1s": 2, "I 5p": 1, "the rest": 17}, "shares_of_the_highest_filled_state_percent": {"H 1s": 56, "I 5p": 26, "Ca 3d": 17, "the rest": 2}, "shares_of_the_lowest_empty_state_percent": {"Ca 3d": 72, "H 1s": 2, "the rest": 26}}, "ground_state": {"method": "r²SCAN", "program": "our DFT code", "energy_above_hull_meV_per_atom": 47, "magnetic_order": "none"}, "run_times": {"this_property": ["Our DFT code, r²SCAN single point with density of states, 2 runs (21 atoms, 63 k-points, 735-point k-mesh for the density of states): 35 to 47 s each on 16 vCPUs (Intel Xeon).", "Of these, the runs added for the analysis of the shells (methods run: r²SCAN) used 9.3 vCPU-minutes.", "Of these, the runs added for the analysis of the band edges (methods run: r²SCAN) used 13 vCPU-minutes.", "A calculation may also rest on runs that weren't added for it."]}}